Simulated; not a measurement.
{"formula": "NbMoTe4", "space_group": "Pm", "property": "orbital make-up of the electronic states", "method": {"name": "r²SCAN+rVV10, with Löwdin's projections of the states", "program": "our DFT code", "known_error": "In our tests on 61 crystals, our DFT code and VASP agreed within 0.05 eV on a centre and 1 point on a share nine times in ten, but another choice of orbitals often changes a share by 10 to 60% of itself, and typically moves a centre by 0.1 eV, or by 0.3 for an early metal's d and 0.7 for a metal's p."}, "notes": ["Our DFT code projects the states on free atoms' orbitals, made orthogonal by Löwdin's method, and our own script averages over energy, so counts and shares are approximate.", "A shell's centre is the mean energy of the middle 80% of its filled states, over all its element's atoms, and its marks are the means around their 10% and 90% points. Its count includes its share of the bonds, so a formally empty shell has one too.", "Energies are from the Fermi level, and states are counted down to −17 eV. A shell may have gaps between its marks, so its centre is a mean and needn't be a level. Weight in a distant band can pull a mark far out, and the centre too.", "Densities of states are of both spins, and are converged to about 5%, except beside narrow peaks and in dips. Those at the Fermi level are averaged over about 0.1 eV, so beside a steep edge they take in its tail.", "The rest of the states lies in shells that aren't named, such as most elements' outer s, or in no orbital, as between the atoms. Most metals' empty p shells aren't projected on, so their neighbours' counts and shares take in part of that weight.", "These states are calculated without spin–orbit coupling, which would split Te 5p."], "caution": "The crystal's structure or ground state is in some doubt; see the notes after the results.", "structure": {"cell": {"a": 6.291, "b": 3.639, "c": 7.187, "beta": 107.16}, "sites": [["Nb", "1a", 0, 0, 0], ["Mo", "1b", 0.4748, 0.5, -0.001], ["Te", "1a", 0.5656, 0, 0.7465], ["Te", "1a", 0.7352, 0, 0.2517], ["Te", "1b", 0.0655, 0.5, 0.7292], ["Te", "1b", 0.2481, 0.5, 0.2685]], "relaxed_in": "r²SCAN+rVV10", "starting_structure": "a guess, made by putting other elements into another crystal's structure, and relaxing or resizing it with learned potentials"}, "values": {"filled_shells": {"Nb 4d": {"electrons_per_atom": 4.3, "centre_eV": -2.26, "lower_mark_eV": null, "upper_mark_eV": -0.5}, "Mo 4d": {"electrons_per_atom": 5.4, "centre_eV": -2.25, "lower_mark_eV": -5.9, "upper_mark_eV": -0.5}, "Te 5s": {"electrons_per_atom": 1.8, "centre_eV": -11.24, "lower_mark_eV": -12.2, "upper_mark_eV": -7.2}, "Te 5p": {"electrons_per_atom": 4.1, "centre_eV": -2.92, "lower_mark_eV": -5.0, "upper_mark_eV": -0.9}}, "states_at_the_fermi_level_per_eV_per_atom": 0.16, "mean_states_per_eV_per_atom_in_ranges_from_the_fermi_level": {"−1.5 to 0 eV": 0.84, "−0.3 to 0 eV": 0.38, "0 to 0.3 eV": 0.46, "0 to 1.5 eV": 0.27}, "shares_at_the_fermi_level_percent": {"Nb 4d": 36, "Mo 4d": 32, "Te 5p": 27, "Te 5s": 1, "the rest": 3}, "states_at_the_fermi_level_per_eV_per_atom_of_its_element": {"Nb 4d": 0.34, "Mo 4d": 0.31, "Te 5s": 0.003, "Te 5p": 0.065}}, "ground_state": {"method": "r²SCAN+rVV10", "program": "our DFT code", "energy_above_hull_meV_per_atom": 10, "magnetic_order": "antiferromagnetic"}, "notes_on_the_results": {"notes": ["Part of Nb 4d lies far down, among the s bands, which pull its lower mark down to −6.8 eV, so that isn't given as a value.", "Within 1.5 eV of the Fermi level the density of states, per eV and atom and averaged over about 0.1 eV, is highest (1.24) at the lower end of that range. Unaveraged, it is under 0.002, as in a gap or a very light band, from about +0.61 to +0.91 eV.", "The remaining notes are on the crystal's structure and ground state.", "DFT often gives a metal weak moments that the real one lacks, so this one's may not be real.", "The ground state's bands, in r²SCAN+rVV10, touch or overlap only slightly, and that functional can close a real gap.", "Spin–orbit coupling takes the ground state's density of states at the Fermi level from 0.16 to 0.22 per eV per atom."]}, "run_times": {"this_property": ["Our DFT code, r²SCAN+rVV10 single point with density of states (12 atoms, 180 k-points, 1,210-point k-mesh for the density of states, spin-polarised): 3.3 min on 16 vCPUs (AMD EPYC)."]}}